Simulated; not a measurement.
{"material": "R3c BiFeO₃(11-20) on P-43m Cu₃TaS₄(110)", "family": "junctions of semiconductors and insulators", "design": {"substrate": "Cu3TaS4", "film": "BiFeO3", "fit": 1}, "method": "One abrupt interface between two stoichiometric slabs in vacuum, at 0 K, with the film strained to the substrate. Indices are on the axes of each space group's standard setting. Each crystal was relaxed beforehand in r²SCAN+rVV10 in VASP. The learned potential PET-MAD ranked its faces and endings, and with D3 chose the arrangement, and but for magnetic metals and some other magnets set the film's thinning and inner displacements and each slab's far face, which DFT holds as they are. r²SCAN+rVV10 in our DFT code (PAW, 480 eV, dipole correction) relaxed up to 6 Å on each side of the interface, and the same atoms of each slab alone, for up to three pairs of endings. The values are those of the pair with the highest work of separation less the cost of its two cuts, which is the potential's less what the bare slabs gain in DFT. That pair's bare film is then compared, by its shape, with a table, made once beforehand, of the substrates that this library's calculations relaxed for the same cut of its face. Here the most like of them lies clearly above the lowest in a cell that tiles this one, of those with no more paired anions. So the film is also started from that lowest slab, strained to fit, and relaxed and run in the same way as the search's. It ends 0.17 J/m² lower, so the work of separation, the film's bare levels and the dipole are that film's. The field that carries the film's band edges to the interface in the joined cell is still fitted with the search's own film. Band edges are those of the unstrained bulk crystals in HSE06, plus any spin–orbit shift, lined up by the atoms' potentials in each slab's middle, and followed to the interface along any field there. The spin–orbit shifts of Cu₃TaS₄ are from r²SCAN in VASP.", "check_against_measurements": {"summary": "The valence offsets were compared with published measurements on 103 pairs, whatever face was measured, and the conduction offsets on 40, many of them derived from measured gaps. They were 0.91 and 0.93 eV off (root mean square). Half of the valence offsets were within 0.38 eV, but 19 missed by over 1 eV, and the worst by 3.9 eV. Sorted afterwards, those with a face that is said to be made neutral by a partly filled plane, or with a warning of a field, did no better than predicting no change, and those with a gap of over 6 eV were about 1.2 eV off. The work and the dipole are unchecked. About a fifth of the library was added after this comparison: most of its magnets, ordered alloys and semimetals, every crystal of over 24 atoms, and those with Pr, Nd or a noble gas.", "properties": {"valence offset": {"bar": "missed, with a mean error in a change of 0.92 eV, against a bar of 0.35 and 1.76 for predicting no change", "least_change_taken_as_resolved": "0.95 eV"}, "conduction offset": {"bar": "missed, with a mean error in a change of 0.70 eV, against a bar of 0.35 and 1.42 for predicting no change", "least_change_taken_as_resolved": "0.95 eV"}}}, "known_limit": "Our DFT code often warns that a k-mesh, which is shifted off Γ, lacks the crystal's symmetry. For 107 bulk crystals with that warning, the HSE06 gaps were within 0.1 eV of VASP's. Its effect on the slabs is untested.", "warnings": ["HSE06 can miss a magnet's gap by over 1 eV. It makes those of iron(III)'s and chromium(III)'s oxides too wide, and those of manganese(II)'s compounds too narrow.", "Nothing tests how far the two crystals would react in time, or whether this interface could be grown. Other faces, endings or oxygen contents can give very different values."], "caution": "Some of these results are doubtful; see the notes after them.", "substrate": {"formula": "Cu3TaS4", "space_group": "P-43m", "lattice_lengths_A": [5.448, 5.448, 5.448], "face": "(110)", "cells_in_the_ending": 1, "outer_planes_before_relaxing": "CuS, CuTaS₂ at 1.9 Å (the cut goes through a plane of Cu₂S₂, and leaves it partly filled, with CuS)", "on_the_relaxed_bare_face": "each element's outermost atom lies at a depth of 0.0 Å for S, 0.4 Å for Cu and 1.8 Å for Ta", "hse06_gap_eV": 2.85, "r2scan_rvv10_gap_without_spin_orbit_coupling_eV": 2.06, "spin_orbit_coupling_included": true, "bare_ionisation_energy_eV": null, "bare_electron_affinity_eV": null}, "film": {"formula": "BiFeO3", "space_group": "R3c", "lattice_lengths_A": [5.558, 5.558, 13.717], "face": "(11-20)", "cells_in_the_ending": 1, "outer_planes_before_relaxing": "O₂, O at 0.9 Å, Bi₂Fe₂ at 1.3 Å, O at 1.7 Å (the cut goes through a plane of O₃, and leaves it partly filled, with O₂)", "on_the_relaxed_bare_face": "each element's outermost atom lies at a depth of 0.0 Å for O, 0.6 Å for Bi and 1.3 Å for Fe", "space_group_note": "The group is that without the spins. The cell was relaxed in a magnetic order of lower symmetry.", "note": "The lattice lengths are the unstrained crystal's, and the bare levels the strained film's.", "hse06_gap_eV": 3.37, "r2scan_rvv10_gap_without_spin_orbit_coupling_eV": 1.89, "spin_orbit_coupling_included": false, "bare_ionisation_energy_eV": 6.21, "bare_electron_affinity_eV": 2.84}, "fit": "1 cell of BiFeO₃(11-20) on 1 of Cu₃TaS₄(110), with [1-10-1] along [001], in 42.0 Å² and 110 atoms; the film is strained by −2.0% and −2.7% in the plane and +1.3% along its normal", "values": {"valence_offset_eV": -1.45, "conduction_offset_eV": -0.92, "work_of_separation_J_per_m2": null, "shortest_distance_across_A": 1.94, "interface_dipole_eV": null, "alignment": "staggered (type II), with the lower conduction edge in BiFeO₃ and the higher valence edge in Cu₃TaS₄"}, "standard_errors": {}, "definitions": {"valence_offset_eV": "The film's valence edge less the substrate's.", "conduction_offset_eV": "The film's conduction edge less the substrate's.", "work_of_separation_J_per_m2": "The energy to part the interface into two relaxed slabs, with the film still strained.", "shortest_distance_across_A": "The shortest distance between an atom of the substrate and one of the film.", "interface_dipole_eV": "How far joining raises the film's levels against the substrate's, from where a common vacuum level puts them."}, "search": ["Cu₃TaS₄ ends, before relaxing and in one cell of its face, in CuS, CuTaS₂ at 1.9 Å (the cut goes through a plane of Cu₂S₂, and leaves it partly filled, with CuS)", "BiFeO₃ ends, before relaxing and in one cell of its face, in O₂, O at 0.9 Å, Bi₂Fe₂ at 1.3 Å, O at 1.7 Å (the cut goes through a plane of O₃, and leaves it partly filled, with O₂)", "the potential has no spin, and was given Ga in place of Fe"], "other_endings": null, "bonding": "shortest distance across 1.94 Å (O–Cu, the film's atom first); contacts within 1.17 times their covalent radii and 0.7 Å of both atoms' shortest: O–Cu 2.4 per nm² at 1.94 Å, O–Ta 2.4 per nm² at 2.00 Å, Fe–S 2.4 per nm² at 2.42 Å", "magnetism": ["bulk BiFeO₃ is antiferromagnetic, with 4.0 µB on Fe, which came lowest from 6 collinear starts in VASP's r²SCAN before it was relaxed, by 89 meV for each magnetic atom; longer and non-collinear orders weren't tried, and the real crystal's may differ", "in our DFT code's spheres, which differ from VASP's, its magnetic atoms nearest the interface have 3.6 µB on Fe, against 3.4 to 3.6 µB on Fe at the bare face; inside the slab they have 3.7 µB on Fe", "BiFeO₃'s cells are counted as magnetic ones, and its slab's moments needn't cancel", "BiFeO₃'s edges leave out spin–orbit coupling", "with spins started as in the bulk, the joined cell has 0.0 µB, and its parts 0.0"], "moments_of_the_structures_atoms_bohr_magnetons": [0.0, -0.0, 0.0, -0.0, 0.0, -0.0, -0.0, 0.0, 0.0, -0.0, -0.0, -0.0, -0.0, 0.0, -0.0, 0.0, 0.0, -0.0, -0.0, -0.0, 0.0, 0.0, -0.0, -0.0, 0.0, -0.0, -0.0, 0.0, -0.0, 0.0, -0.0, -0.0, -0.01, -0.01, -0.03, -0.0, -0.0, -0.01, -0.06, 0.04, -0.19, 0.21, -0.14, -0.0, -0.0, 3.48, -3.5, 0.01, 0.16, 0.07, 0.03, -0.06, -0.06, -0.0, 0.0, 3.66, -3.69, 0.04, 0.05, 0.04, -0.07, -0.05, -0.04, -0.0, 0.0, 3.71, -3.71, 0.04, 0.05, 0.06, -0.06, -0.05, -0.05, -0.0, 0.0, 3.71, -3.71, 0.04, 0.06, 0.06, -0.06, -0.05, -0.04, -0.0, 0.0, 3.72, -3.72, 0.05, 0.04, 0.05, -0.06, -0.06, -0.06, -0.0, 0.0, 3.68, -3.7, 0.03, 0.08, 0.06, -0.06, -0.06, 0.0, 0.0, 0.0, 3.58, -3.63, 0.08, -0.08, 0.17], "structure": {"cell_A": [[5.448, 0.0, 0.0], [0.0, 7.705, 0.0], [0.0, 0.0, 51.84]], "symbols": "Cu S Cu Ta S S S Cu Cu S Cu Ta S S S Cu Cu S Cu Ta S S S Cu Cu S Cu Ta S S S Cu Cu S Cu Ta S S S Cu O O O Bi Bi Fe Fe O O O O O O Bi Bi Fe Fe O O O O O O Bi Bi Fe Fe O O O O O O Bi Bi Fe Fe O O O O O O Bi Bi Fe Fe O O O O O O Bi Bi Fe Fe O O O O O O Bi Bi Fe Fe O O O", "substrate_atoms": 40, "positions_from_the_learned_potential_A": [[2.97, 6.0, 7.11], [4.17, 4.21, 6.66], [0.02, 3.92, 8.58], [2.74, 3.85, 8.48], [1.4, 5.8, 8.66], [1.37, 2.04, 8.52], [4.04, 3.8, 10.39], [2.65, 1.92, 10.44], [2.78, 5.72, 10.52], [4.05, 7.7, 10.51], [0.0, 0.0, 12.39], [2.72, 0.0, 12.39], [1.39, 1.89, 12.39], [1.39, 5.82, 12.39], [4.06, 0.0, 14.28], [2.72, 5.78, 14.32], [2.72, 1.93, 14.32], [4.06, 3.85, 14.36], [0.0, 3.85, 16.25], [2.72, 3.85, 16.25], [1.39, 5.74, 16.25], [1.39, 1.97, 16.25], [4.06, 3.85, 18.13], [2.72, 1.93, 18.17], [2.72, 5.78, 18.17], [4.06, 0.0, 18.21], [0.0, 0.0, 20.1], [2.72, 0.0, 20.1], [1.39, 1.89, 20.1], [1.39, 5.82, 20.1], [4.09, 0.01, 21.97], [2.7, 5.83, 22.07], [2.69, 1.9, 22.05], [3.77, 3.85, 21.99], [5.21, 3.04, 23.41], [2.54, 3.89, 24.15], [1.72, 6.08, 24.09], [1.43, 1.77, 23.92], [4.56, 4.06, 25.33], [3.76, 6.25, 24.98], [0.06, 3.5, 45.08], [1.97, 7.53, 45.18], [3.16, 5.22, 44.64], [1.12, 5.63, 44.31], [1.01, 1.9, 43.97], [3.32, 7.6, 43.96], [3.92, 3.66, 44.13], [3.31, 1.86, 43.97], [1.7, 3.76, 42.83], [4.7, 7.08, 42.87], [2.04, 7.13, 42.52], [4.42, 3.81, 42.31], [0.38, 1.67, 41.65], [3.59, 1.99, 41.23], [3.55, 5.79, 41.28], [0.65, 3.73, 41.28], [0.62, 7.51, 41.28], [0.39, 5.59, 40.87], [4.33, 7.67, 40.14], [1.98, 3.26, 39.94], [4.7, 3.28, 39.77], [1.61, 7.63, 39.61], [3.09, 5.55, 38.85], [0.84, 5.78, 38.47], [0.83, 1.93, 38.46], [3.33, 7.53, 38.47], [3.34, 3.68, 38.46], [3.09, 1.7, 38.08], [1.61, 3.78, 37.33], [4.7, 7.14, 37.17], [1.98, 7.14, 36.95], [4.33, 3.78, 36.79], [0.37, 1.7, 36.04], [3.56, 1.93, 35.65], [3.56, 5.78, 35.65], [0.61, 3.68, 35.65], [0.61, 7.53, 35.65], [0.37, 5.55, 35.26], [4.33, 7.63, 34.51], [1.97, 3.28, 34.35], [4.7, 3.28, 34.13], [1.61, 7.63, 33.97], [3.09, 5.55, 33.22], [0.84, 5.78, 32.84], [0.83, 1.93, 32.83], [3.33, 7.53, 32.84], [3.34, 3.68, 32.83], [3.09, 1.7, 32.45], [1.61, 3.78, 31.69], [4.69, 7.08, 31.55], [1.96, 7.13, 31.29], [4.37, 3.81, 31.2], [0.33, 1.7, 30.43], [3.5, 1.95, 30.07], [3.5, 5.76, 30.13], [0.58, 3.65, 30.01], [0.57, 7.56, 30.02], [0.36, 5.55, 29.59], [4.27, 7.66, 29.08], [1.89, 3.27, 28.68], [4.65, 3.24, 28.55], [1.49, 7.67, 28.26], [3.06, 5.65, 27.63], [0.77, 5.74, 27.31], [0.89, 1.84, 26.93], [3.47, 7.58, 27.39], [3.28, 3.66, 27.34], [3.03, 1.61, 26.9], [1.84, 3.76, 26.07], [4.88, 7.29, 26.2]], "relaxed_positions_A": [[2.97, 6.0, 7.11], [4.17, 4.21, 6.66], [0.02, 3.92, 8.58], [2.74, 3.85, 8.48], [1.4, 5.8, 8.66], [1.37, 2.04, 8.52], [4.04, 3.8, 10.39], [2.65, 1.92, 10.44], [2.78, 5.72, 10.52], [4.05, 7.7, 10.51], [0.0, 0.0, 12.39], [2.72, 0.0, 12.39], [1.39, 1.89, 12.39], [1.39, 5.82, 12.39], [4.06, 0.0, 14.28], [2.72, 5.78, 14.32], [2.72, 1.93, 14.32], [4.06, 3.85, 14.36], [0.0, 3.85, 16.25], [2.72, 3.85, 16.25], [1.39, 5.74, 16.25], [1.39, 1.97, 16.25], [4.06, 3.85, 18.13], [2.72, 1.93, 18.17], [2.72, 5.78, 18.17], [4.06, 0.0, 18.21], [0.0, 0.0, 20.1], [2.72, 0.0, 20.1], [1.39, 1.89, 20.1], [1.39, 5.82, 20.1], [4.1, 0.01, 21.96], [2.72, 5.83, 22.09], [2.69, 1.9, 22.07], [3.76, 3.85, 21.97], [5.17, 3.01, 23.4], [2.51, 3.9, 24.17], [1.73, 6.12, 24.1], [1.4, 1.75, 23.92], [4.55, 4.11, 25.31], [3.76, 6.31, 25.01], [0.05, 3.51, 45.13], [1.96, 7.53, 45.23], [3.15, 5.22, 44.69], [1.1, 5.64, 44.36], [1.0, 1.91, 44.02], [3.31, 7.61, 44.01], [3.91, 3.67, 44.18], [3.3, 1.87, 44.03], [1.69, 3.77, 42.88], [4.69, 7.09, 42.92], [2.03, 7.14, 42.57], [4.41, 3.81, 42.37], [0.37, 1.68, 41.7], [3.58, 1.99, 41.28], [3.54, 5.79, 41.33], [0.64, 3.74, 41.33], [0.61, 7.52, 41.33], [0.38, 5.6, 40.92], [4.32, 7.68, 40.19], [1.97, 3.27, 39.99], [4.69, 3.29, 39.82], [1.6, 7.64, 39.66], [3.08, 5.56, 38.9], [0.83, 5.79, 38.52], [0.82, 1.94, 38.52], [3.32, 7.54, 38.52], [3.33, 3.68, 38.51], [3.08, 1.71, 38.13], [1.6, 3.78, 37.38], [4.69, 7.14, 37.22], [1.97, 7.14, 37.0], [4.32, 3.78, 36.84], [0.36, 1.71, 36.09], [3.55, 1.94, 35.7], [3.55, 5.79, 35.7], [0.6, 3.68, 35.71], [0.6, 7.54, 35.7], [0.36, 5.56, 35.32], [4.32, 7.64, 34.56], [1.96, 3.29, 34.4], [4.69, 3.29, 34.19], [1.6, 7.64, 34.03], [3.08, 5.56, 33.27], [0.83, 5.79, 32.89], [0.82, 1.94, 32.88], [3.32, 7.54, 32.89], [3.33, 3.68, 32.88], [3.08, 1.71, 32.5], [1.6, 3.78, 31.74], [4.7, 7.05, 31.59], [1.95, 7.09, 31.33], [4.34, 3.84, 31.22], [0.34, 1.69, 30.52], [3.51, 1.97, 30.07], [3.52, 5.76, 30.13], [0.61, 3.64, 30.02], [0.59, 7.57, 30.02], [0.34, 5.56, 29.55], [4.25, 7.7, 29.07], [1.92, 3.25, 28.71], [4.68, 3.18, 28.57], [1.48, 7.68, 28.23], [3.07, 5.62, 27.66], [0.79, 5.74, 27.3], [0.88, 1.81, 26.85], [3.44, 7.57, 27.37], [3.31, 3.64, 27.33], [3.03, 1.63, 26.88], [1.8, 3.78, 26.03], [4.91, 7.29, 26.21]], "largest_force_eV_per_A": 0.071}, "notes_on_the_results": {"warnings": ["Cu₃TaS₄'s bare levels, and so the dipole, are those of its partly filled plane, and may be far from a real surface's. So may the line-up, where the crystals hardly bond.", "BiFeO₃'s bare levels, and so the dipole, are those of its partly filled plane, and may be far from a real surface's. So may the line-up, where the crystals hardly bond.", "The joined cell has rearranged, moving an atom of Cu in Cu₃TaS₄ by 1.4 Å, and another search could end elsewhere.", "Alone, the slab of BiFeO₃ has rearranged, moving an atom of O by 2.6 Å. Its bare levels are that slab's, and the work is measured against it.", "The joined cell is the search's own, and wasn't started again from the lower bare film, so it may not be the lowest. A lower one would have a higher work, and could have another line-up and dipole.", "The comparison with measurements had each search's own bare slabs and joined cell, so it doesn't test a work that is found this way."], "why_null": "Values of bare_ionisation_energy_eV, bare_electron_affinity_eV, work_of_separation_J_per_m2, interface_dipole_eV and other_endings that aren't known to be sound are left out."}, "run_times": ["structure search with the learned potential PET-MAD and D3 (110 atoms): 479 s on 16 vCPUs (AMD EPYC).", "r²SCAN+rVV10 potentials and edges of a bulk crystal in our DFT code, 2 runs (8 to 10 atoms): 9 to 40 s each on 16 vCPUs (AMD EPYC).", "HSE06 band edges of a bulk crystal in our DFT code, 2 runs (8 to 10 atoms): 15 to 28 s each on 16 vCPUs (AMD EPYC).", "r²SCAN+rVV10 relaxation of a slab in our DFT code, 7 runs (40 to 110 atoms): 69 to 1,862 s each on 16 vCPUs (Intel Xeon).", "r²SCAN+rVV10 single point of a slab in our DFT code, 7 runs (40 to 110 atoms): 68 to 807 s each on 16 vCPUs (AMD EPYC, Intel Xeon).", "r²SCAN+rVV10 relaxation of the film that starts from the table's slab in our DFT code (70 atoms): 161 s on 16 vCPUs (Intel Xeon).", "r²SCAN+rVV10 single point of the film that starts from the table's slab in our DFT code (70 atoms): 225 s on 16 vCPUs (Intel Xeon).", "HSE06 band edges of Cu₃TaS₄, at listed points and over the zone, in our DFT code (8 atoms): 20 s on 16 vCPUs (AMD EPYC).", "HSE06 band edges of BiFeO₃, at listed points and over the zone, in our DFT code (10 atoms): 37 s on 16 vCPUs (Intel Xeon)."]}